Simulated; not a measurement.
{"series": "Adsorption of the compounds MCl5 on fluorinated anatase TiO₂(101), with 5.2 terminal F and 5.2 bridging F per nm²", "what_changes": "the central atom M", "about": "These values are gathered from the members' own records, and the series may have further members that aren't given here. A pair of members is compared in the methods that have both. The methods disagree on it if two put it in opposite orders, each by more than any stated margin, and it's otherwise too close to tell if one is within that margin. Signs are counted likewise. A percentage is null where the mean size is within the margin. Agreement between methods doesn't show that they're right.", "quantities": [{"quantity": "adsorption energy, in eV", "methods_and_checks": ["Plane-wave PAW DFT, with one adsorbate in a periodic slab's cell. A learned potential proposed the poses, r²SCAN+rVV10 relaxed the best, and the other functionals took its lowest structure, which they relaxed again on metals and left as it was elsewhere, so another form may be lower in them. Each value is for the lowest structure found in which the adsorbate stays whole, counted from the clean slab and the free adsorbate, and is negative for binding. A member that reacted in every start, or in effect in its lowest structure, is missing. Reactions weren't searched for and no barrier was calculated, so a member with no remark on a lower product may be only metastable too. Members can also differ in their cell, as each one's coverage shows, and unlike surfaces in their slab's thickness and in how fully they're ended."], "members": [{"member": "MoCl5", "note": "0.9 per nm²; Mo bonded to the surface's F at 2.24 Å; its class is unchecked against measurements; its own record has a doubt", "r²SCAN+rVV10": -0.6, "rev-vdW-DF2": -0.56, "RPBE-D3": -0.56, "HSE06-D3": -0.59}, {"member": "TaCl5", "note": "0.9 per nm²; Ta bonded to the surface's F at 2.28 Å; its class is unchecked against measurements", "r²SCAN+rVV10": -0.69, "rev-vdW-DF2": -0.46, "RPBE-D3": -0.48, "HSE06-D3": -0.84, "ωB97M-V": -0.71}, {"member": "WCl5", "note": "0.9 per nm²; W bonded to the surface's F at 2.10 Å; its class is unchecked against measurements; its own record has a doubt", "r²SCAN+rVV10": -0.99, "rev-vdW-DF2": -1.02, "RPBE-D3": -0.93, "HSE06-D3": -0.75}], "agreement": {"margin": 0.05, "all methods": {"on_each_member's_sign": {"agree": 3, "disagree": 0}, "on_each_pair's_order": {"agree": 1, "disagree": 2}}, "rev-vdW-DF2 against r²SCAN+rVV10": {"on_each_member's_sign": {"agree": 3, "disagree": 0}, "on_each_pair's_order": {"agree": 2, "disagree": 1}, "mean_difference": 0.08, "mean_absolute_difference_as_percent_of_the_mean_size": 13.2, "mean_absolute_difference_in_changes_between_members_as_percent_of_their_mean_size": 66.7}, "RPBE-D3 against r²SCAN+rVV10": {"on_each_member's_sign": {"agree": 3, "disagree": 0}, "on_each_pair's_order": {"agree": 2, "disagree": 1}, "mean_difference": 0.103, "mean_absolute_difference_as_percent_of_the_mean_size": 13.6, "mean_absolute_difference_in_changes_between_members_as_percent_of_their_mean_size": 43.6}, "HSE06-D3 against r²SCAN+rVV10": {"on_each_member's_sign": {"agree": 3, "disagree": 0}, "on_each_pair's_order": {"agree": 2, "disagree": 1}, "mean_difference": 0.0333, "mean_absolute_difference_as_percent_of_the_mean_size": 17.5, "mean_absolute_difference_in_changes_between_members_as_percent_of_their_mean_size": 100.0}}}]}